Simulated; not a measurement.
{"property": "segregation of a dopant, solute or vacancy to a planar fault", "host": "Ge", "host_structure": "diamond-cubic", "fault": "coherent twin boundary on (1 1 1)", "guest": "As on a site of Ge, neutral, with its carrier, as in a heavily doped crystal", "series": ["Guests on sites of Ge at the coherent twin boundary on (1 1 1) in diamond-cubic Ge"], "definition": "A segregation energy is that of the cell with the guest at a site, less that with it at the reference, 7.8 Å from the fault's middle. A negative one means that the fault binds the guest. The record is for this charge alone, which needn't be the stable one. The dopant's carrier stays in the cell, at 1.8×10²⁰ per cm³, so a shallow one stands for a heavily doped crystal, and not for a lone neutral dopant.", "method": "r²SCAN in VASP 6.6.1, with plane waves and PAW, in a fixed periodic cell of 240 sites, in which the faults lie 16 Å apart and the guest 13.9 Å from its images. The learned potential PET-MAD, which knows no charge, relaxed 20 starts, with the guest or its neighbours pushed off each site. r²SCAN relaxed every atom, from each ideal site, shaken and without symmetry. It took the PAW files Ge and As, and our own optimiser moved the atoms. Any Bader charges are critic2's, on VASP's grid, and any moments are within the PAW spheres. The plane waves had a cutoff of 350 eV, with Gaussian smearing of 0.05 eV, and energies are taken to zero width. It was relaxed on 3×3×1 k-points, and its energy is on 5×5×2. Each final structure was run with and without spin, on the coarser mesh, unless it had closed shells and a gap of over 0.4 eV, and the lower state kept. HSE06 and PBEsol repeated the main sites as single points on r²SCAN's structures, at 350 and 350 eV. The structures were scaled by 1.004 for PBEsol, which brings the pure host to that functional's own volume. HSE06 began from r²SCAN's spin, at the one k-point (¼, ¼, ¼) and with a coarser grid for the orbitals, and its energies add r²SCAN's change from those to its own mesh and grid. There is no spin–orbit coupling, and no vibration or temperature. Neighbours are listed out to 3.00 Å, or to 1.22 times the nearest one's distance if that is more. The clean fault's and the perfect crystal's values are from smaller cells, with their own meshes and cutoffs.", "known_errors": "No segregation energy has been checked against a measurement. Wider or longer cells moved ten guests' energies by 0.003 eV (3%) on average, and at most by 0.019. A search with about three times the starts, and harder shakes, changed one of 32 cases drawn at random by over 0.01 eV: an interstitial H, by 0.08. None of those guests had a lone pair. Any checks and tests that are quoted were made in another program, our DFT code, on like cells. On 33 cases in semiconductors, the two programs' segregation energies differed on average by 0.005 eV (2%) in r²SCAN and 0.004 (2%) in HSE06, and at most by 0.04 of 1.5 eV.", "doubts": ["Some of these results are doubtful; see the notes after them."], "segregation_energy_on_the_site_nearest_the_fault's_middle_eV": {"r2SCAN": -0.04, "HSE06": -0.037, "PBEsol": -0.038}, "agreement": "The methods agree on the sign. They span 0.003, or 8% of their mean size.", "sites": [{"height_ang": -1.24, "segregation_energy_eV": {"r2SCAN": -0.04, "HSE06": -0.037, "PBEsol": -0.038}, "r2SCAN": {"without_the_guest": {"stacking": "hexagonal", "neighbours_ang": "3 Ge at 2.460, 1 Ge at 2.479"}, "neighbours_ang": "3 Ge at 2.507, 1 Ge at 2.528", "move_off_the_site_ang": 0.0, "bader_charge_e": -0.4, "segregation_on_the_coarser_mesh_eV": -0.028}}, {"height_ang": -2.06, "segregation_energy_eV": {"r2SCAN": -0.036, "HSE06": -0.04, "PBEsol": -0.025}, "r2SCAN": {"without_the_guest": {"stacking": "cubic", "neighbours_ang": "4 Ge at 2.459"}, "neighbours_ang": "4 Ge at 2.507", "move_off_the_site_ang": 0.0, "bader_charge_e": -0.4, "segregation_on_the_coarser_mesh_eV": -0.016}}, {"height_ang": -4.52, "segregation_energy_eV": {"r2SCAN": 0.009}, "r2SCAN": {"without_the_guest": {"stacking": "cubic", "neighbours_ang": "4 Ge at 2.458"}, "neighbours_ang": "4 Ge at 2.506", "move_off_the_site_ang": 0.0, "bader_charge_e": -0.4, "segregation_on_the_coarser_mesh_eV": 0.009}}, {"height_ang": -5.33, "segregation_energy_eV": {"r2SCAN": 0.0}, "r2SCAN": {"without_the_guest": {"stacking": "cubic", "neighbours_ang": "4 Ge at 2.459"}, "neighbours_ang": "4 Ge at 2.506", "move_off_the_site_ang": 0.0, "bader_charge_e": -0.4, "segregation_on_the_coarser_mesh_eV": 0.002}}, {"height_ang": -7.79, "role": "the reference", "stands_at_eV": 0.0, "r2SCAN": {"without_the_guest": {"stacking": "cubic", "neighbours_ang": "4 Ge at 2.459"}, "neighbours_ang": "4 Ge at 2.507", "move_off_the_site_ang": 0.0, "bader_charge_e": -0.4}}], "relaxation_volume_at_the_reference_from_the_cell's_pressure_r2SCAN_ang3": 7.5, "clean_fault_r2SCAN": {"energy_mJ_per_m2": 33.8, "expansion_along_the_normal_ang": 0.009, "volume_for_each_site_ang3": 22.92}, "perfect_crystal_r2SCAN": {"space_group": "Fd-3m (227)", "unstrained_cell_to_which_the_indices_refer": {"a_ang": 5.68, "b_ang": 5.68, "c_ang": 5.68, "alpha": 90.0, "beta": 90.0, "gamma": 90.0}, "bulk_modulus_at_fixed_shape_and_sites_GPa": 73, "unstrained_gap_on_its_own_denser_mesh_eV": 0.37}, "structures_r2SCAN": {"about": "The atoms are those nearest the guest, in Å from it, with z along the fault's normal.", "cell_ang": [[12.049, -6.957, 0.0], [0.0, 13.913, 0.0], [0.0, 0.0, 32.812]], "at_a_height_of_-1.24_ang": ["As 0.000 0.000 0.000", "Ge 2.048 1.183 -0.831", "Ge 0.001 -2.365 -0.831", "Ge -2.048 1.183 -0.832", "Ge 0.000 0.001 2.528", "Ge -1.999 1.154 -3.293", "Ge 1.999 1.154 -3.293", "Ge 0.000 -2.308 -3.294", "Ge 1.998 3.496 0.017", "Ge 4.026 -0.018 0.017", "Ge -2.028 -3.478 0.018", "Ge 2.029 -3.477 0.017", "Ge -4.026 -0.018 0.017", "Ge -1.997 3.496 0.017", "Ge 2.027 1.171 3.298", "Ge 0.000 -2.340 3.298", "Ge -2.027 1.171 3.298"], "at_the_reference": ["As 0.000 0.000 0.000", "Ge 2.048 1.182 -0.832", "Ge 0.000 0.000 2.507", "Ge 0.000 -2.365 -0.832", "Ge -2.048 1.182 -0.832", "Ge 1.999 1.154 -3.296", "Ge 0.000 -2.308 -3.296", "Ge -1.999 1.154 -3.296", "Ge 1.998 3.495 0.015", "Ge 4.026 -0.017 0.015", "Ge -2.028 -3.478 0.015", "Ge 2.027 -3.478 0.015", "Ge -4.026 -0.017 0.014", "Ge -1.999 3.495 0.014", "Ge -2.027 -1.170 3.278", "Ge 2.027 -1.170 3.278", "Ge 0.000 2.340 3.278"]}, "notes_on_the_results": {"doubts": ["In HSE06 a structure had a closed gap at its one k-point."]}, "run_times": ["r²SCAN relaxation of the perfect crystal, in VASP (2 atoms): 169 s on 16 vCPUs (AMD EPYC).", "r²SCAN relaxation of a fault, with single points of it and of the perfect crystal, in VASP (20 atoms): 282 s on 32 vCPUs (AMD EPYC).", "a search of a guest's sites and forms on the learned potential PET-MAD (240 atoms): 87 s on 16 vCPUs (AMD EPYC).", "r²SCAN runs of the wide cell without a guest, in VASP, 2 runs (240 atoms): 2,226 to 7,865 s each on 32 vCPUs (AMD EPYC, Intel Xeon).", "r²SCAN relaxation and single point of a guest at one site, in VASP, 5 runs (240 atoms): 13,433 to 22,089 s each on 32 vCPUs (AMD EPYC).", "HSE06 single points on r²SCAN's structures, in VASP, 3 runs (240 atoms): 4,351 to 5,648 s each on 32 vCPUs (AMD EPYC).", "PBEsol search for the perfect crystal's volume, in VASP (2 atoms): 15 s on 16 vCPUs (AMD EPYC).", "PBEsol single points on r²SCAN's structures, in VASP, 3 runs (240 atoms): 7,943 to 9,745 s each on 32 vCPUs (AMD EPYC)."]}